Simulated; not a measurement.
{"reaction": "RuCl2(CO)3 + BH3 → RuHCl(CO)3 + BH2Cl", "what": "Exchange of ligands in the gas: Cl on Ru changes places with H on the B of BH3.", "about": "One reaction of two uncharged molecules in the gas. The first is a precursor for atomic layer or chemical vapour deposition, a fragment of one or the product of its earlier exchanges, and the other a co-reactant, etchant, by-product or radical that it may meet. Such reactions run where doses overlap, and are only analogues of those on a surface. The reaction was listed by rule, so the same pair may react faster in another way, and its molecules may never have been made. Each is taken as a monomer, though some, such as BH3 and many of Al's, dimerise. Formulas show which atoms are joined, and no multiple bonds.", "method": {"program": "PySCF 2.15.1, in Gaussian basis sets with density fitting. Elements beyond Kr have scalar-relativistic core potentials, and lighter ones no relativity.", "search": "The learned potential OrbMol-v2 searched each molecule's shapes, conformers and spins. It sought the path from random guesses with the bonds half made, and by drawing the free molecules together, and followed each saddle down on both sides. Isomers of one complex are taken to interconvert freely.", "structures": "The lowest few forms of each molecule and the lowest path's saddles were relaxed in ωB97X-D3(BJ), in def2-TZVP with def2-SVP on C and H. So were that path's intermediates, and the reactants' complex and the deepest one where the potential binds them by over 34 kJ/mol, in one whole spin. That functional also gave the harmonic vibrations (by finite differences), the dipoles, the Mayer bond orders and the Hirshfeld charges, whose free atoms are spherical, spin-restricted Hartree–Fock ones. A structure that is marked as repeated is ωB97X-V's instead, as are its vibrations.", "energies": "Single points on those structures in def2-TZVPD, with no counterpoise correction. ωB97M-V is the main method, and each molecule has the spin that is lowest in it. Open shells are unrestricted, and so is a singlet saddle, pair's complex or molecule with a partly filled d shell, where ωB97X-D3(BJ) finds that lower. Those states were tested for stability only in that functional, from which the others start. The d⁰ molecules of Cr, Ru and Os were tested too, unless a doubt says otherwise, but are taken as open shells only where all four functionals prefer that by 8 kJ/mol or more, since exact exchange favours it. Other singlet molecules are restricted and untested. r²SCAN has no exact exchange, and usually puts barriers too low. Spin–orbit coupling is left out, but for the levels of free O, OH and halogen atoms, which are from separate first-order PBE0 runs in our DFT code.", "CCSD(T)": "On restricted Hartree–Fock orbitals with a frozen core, in def2-TZVPP, plus MP2's change on going to def2-QZVPP. It isn't extrapolated to a complete basis. Transition metals' outer s and p shells, and the d shells of Ga to Br and In to I, are correlated in these valence bases with no counterpoise correction, which overbinds their saddles and complexes (by up to 26 kJ/mol, or 39%, in a few tests in MP2).", "thermal_terms": "Ideal gases at 1 bar, of rigid rotors with unscaled harmonic vibrations, each in one conformer. The entropy of modes under about 100 cm⁻¹ is damped by Grimme's formula. All the methods share these terms.", "rates": "Transition-state theory from the free reactants over each saddle, with Eckart's tunnelling. That is in series with their meeting, as hard spheres 5 Å across, and with the products' parting, by detailed balance with such a meeting (or for a single product, with its falling apart at kT/h). They're forward rates, in the limit of high pressure, with any complex in a steady state. An error of 10 kJ/mol changes one eightfold at 300 °C. The shared entropies' error can be tenfold too, and isn't in the spread."}, "known_errors": ["Against measurements on small molecules, ωB97M-V missed three of our five marks. Its reaction enthalpies are off by 7 kJ/mol on average (8%) in 27 cases with no transition metal, which passed, and by 20 (24%) in 14 with one, which missed. Its 16 rates of abstraction are off threefold on average, which passed. Its 12 other rates are off twentyfold, and their changes between like cases by 106%, which missed. The worst are its only two of transition metals: Ti(NMe2)4 with NH3 is ten million times too slow, for no known reason, and Fe(CO)4 with H2, which changes spin, 20,000 times too fast. Its 20 activation energies are off by 7 kJ/mol (42%), which missed. In that order CCSD(T), which lacks that Ti case, is off by 6%, 16%, elevenfold, eightfold and 21%. Four more cases have no calculated rate. Nearly all the rates are of silanes and germanes, and none is of Mo, W, Ru, Rh or Ir, nor of an exchange between centres, a silylation, an addition to an oxo or a transfer of O.", "In 47 random cases with a rate, most of them small, a separate search from other random starts gave one over ten times higher in 1 (2%), by 300,000 times, and over ten times lower in 2.", "DFT refines only the potential's lowest saddle for a stage, unless that fails. "], "molecules": {"RuCl2(CO)3": {"spin": "singlet", "reacting_bonds": ["Ru–Cl 2.31 Å, order 0.95"], "charges_e": ["Ru +0.39"], "dipole_D": 5.61, "symmetry_number": 1}, "BH3": {"spin": "singlet", "reacting_bonds": ["B–H 1.20 Å, order 0.98"], "charges_e": ["B +0.18"], "dipole_D": 0.0, "symmetry_number": 6}, "RuHCl(CO)3": {"spin": "singlet", "reacting_bonds": ["Ru–H 1.54 Å, order 0.92"], "charges_e": ["Ru +0.27"], "dipole_D": 3.08, "symmetry_number": 1}, "BH2Cl": {"spin": "singlet", "reacting_bonds": ["B–Cl 1.74 Å, order 1.32"], "charges_e": ["B +0.17"], "dipole_D": 0.64, "symmetry_number": 2}}, "reaction_enthalpy_at_298_K_kJ_mol": {"ωB97M-V": -89.5, "PW6B95-D3(BJ)": -85.6, "PBE0-D3(BJ)": -85.7, "r²SCAN-D4": -77.5, "CCSD(T)": -90.6, "range": "13.1 kJ/mol, 15% of their mean size", "signs": "agree"}, "of_which_zero_point_kJ_mol": 4.0, "reaction_entropy_at_298_K_J_mol_K": 19.9, "ωB97M-V_reaction_free_energy_at_1_bar_kJ_mol": {"100 °C": -96.9, "200 °C": -98.9, "300 °C": -100.9, "400 °C": -102.8}, "paths": [{"whole_spin": "singlet", "tries": 64, "path": "The lowest found. A lower one may exist.", "stages": [{"repeated": "So it was repeated in ωB97X-V, which gave any structure and vibrations here.", "no_barrier": "On the potential the free reactants can fall together into an intermediate with both the old and the new bonds with no barrier. ωB97X-V single points at 21 places on that approach, from +1 to -187 kJ/mol over those molecules in their lowest spins (with the zero of the first run), show none over 4 kJ/mol, though one between two of them wouldn't show, and that functional and basis tend to bind more than ωB97M-V does."}, {"saddle_between": "an intermediate with both the old and the new bonds and the products' complex, by descents in DFT", "imaginary_mode_cm-1": "221i", "enthalpy_over_the_free_reactants_at_298_K_kJ_mol": {"ωB97M-V": -110.6, "PW6B95-D3(BJ)": -99.9, "PBE0-D3(BJ)": -101.8, "r²SCAN-D4": -94.6, "CCSD(T)": -108.9, "range": "16.0 kJ/mol, 16% of their mean size", "signs": "agree"}, "of_which_zero_point_kJ_mol": 9.7, "entropy_at_298_K_J_mol_K": -154.1, "parting": ["Ru–Cl 2.51 Å, order 0.38", "B–H 2.44 Å, order 0.05"], "forming": ["Ru–H 1.61 Å, order 0.84", "B–Cl 1.81 Å, order 0.99"], "charge_on_the_first_reactants_atoms_e": 0.03, "structure_Å": "Ru 0.00 0.00 0.00; C 1.99 0.26 -0.38; O 3.08 0.46 -0.60; C -0.31 1.66 0.79; O -0.54 2.68 1.24; C 0.14 -0.88 1.67; O 0.18 -1.41 2.68; Cl 0.01 -2.21 -1.19; Cl -0.44 1.02 -2.11; B -1.63 -1.66 -1.74; H -1.59 -0.14 0.17; H -1.73 -1.40 -2.88; H -2.51 -1.85 -0.97"}], "lowest_complexes_found": [{"what": "an intermediate with both the old and the new bonds", "enthalpy_over_the_free_reactants_at_298_K_kJ_mol": {"ωB97M-V": -177.0, "PW6B95-D3(BJ)": -173.2, "PBE0-D3(BJ)": -178.0, "r²SCAN-D4": -168.2, "range": "9.8 kJ/mol, 6% of their mean size", "signs": "agree"}, "entropy_at_298_K_J_mol_K": -156.1, "parting": ["Ru–Cl 2.40 Å, order 0.52", "B–H 1.37 Å, order 0.49"], "forming": ["Ru–H 1.72 Å, order 0.43", "B–Cl 1.90 Å, order 0.81"], "other_bonds_between_the_two": ["Ru–B 2.46 Å, order 0.22"], "charge_on_the_first_reactants_atoms_e": 0.19}, {"what": "the products' complex", "enthalpy_over_the_free_reactants_at_298_K_kJ_mol": {"ωB97M-V": -181.3, "PW6B95-D3(BJ)": -171.6, "PBE0-D3(BJ)": -176.5, "r²SCAN-D4": -165.6, "range": "15.7 kJ/mol, 9% of their mean size", "signs": "agree"}, "entropy_at_298_K_J_mol_K": -160.2, "parting": ["Ru–Cl 2.44 Å, order 0.52", "B–H 3.01 Å, order 0.00"], "forming": ["Ru–H 1.60 Å, order 0.89", "B–Cl 1.95 Å, order 0.75"], "other_bonds_between_the_two": ["Cl–B 1.95 Å, order 0.75"], "charge_on_the_first_reactants_atoms_e": 0.22}, {"what": "the reactants' complex", "enthalpy_over_the_free_reactants_at_298_K_kJ_mol": {"ωB97M-V": -56.0, "PW6B95-D3(BJ)": -49.5, "PBE0-D3(BJ)": -52.8, "r²SCAN-D4": -50.2, "range": "6.5 kJ/mol, 12% of their mean size", "signs": "agree"}, "entropy_at_298_K_J_mol_K": -143.7, "parting": ["Ru–Cl 2.36 Å, order 0.95", "B–H 1.29 Å, order 0.64"], "forming": ["Ru–H 1.76 Å, order 0.32", "B–Cl 3.30 Å, order 0.00"], "other_bonds_between_the_two": ["Ru–B 2.31 Å, order 0.41"], "charge_on_the_first_reactants_atoms_e": 0.02}]}], "rates": {"°C": [100, 200, 300, 400], "log10_rate_constant_cm3_per_molecule_and_s": {"ωB97M-V": [-9.2, -9.2, -9.1, -9.1], "PW6B95-D3(BJ)": [-9.2, -9.2, -9.1, -9.1], "PBE0-D3(BJ)": [-9.2, -9.2, -9.1, -9.1], "r²SCAN-D4": [-9.2, -9.2, -9.1, -9.1], "CCSD(T)": [-9.2, -9.2, -9.1, -9.1], "range": [0.0, 0.0, 0.0, 0.0]}, "ωB97M-V_log10_chance_per_collision": [0.0, 0.0, 0.0, 0.0], "ωB97M-V_limited_at_300_°C_by": "the reactants' meeting, so this is only a ceiling, and the need to line up can make the real rate far lower", "ωB97M-V_tunnelling_factor_at_the_highest_saddle": [1.0, 1.0, 1.0, 1.0]}, "doubts": ["Some of these results are doubtful; see the notes after them."], "notes_on_the_results": {"doubts": ["Its highest saddle lies below the free reactants in electronic energy, where transition-state theory overstates the rate."]}, "run_times": ["search over shapes, conformers and spins, with the learned potential OrbMol-v2, 4 runs (4 to 9 atoms): 12 to 42 s each on 4 vCPUs (AMD EPYC, Intel Xeon).", "ωB97X-D3(BJ) relaxations and vibrations, and single points in four functionals, in PySCF, 2 runs (9 atoms): 597 to 884 s each on 8 vCPUs (AMD EPYC).", "ωB97X-D3(BJ) relaxations and vibrations, and single points in four functionals, in PySCF, 2 runs (4 atoms): 14 to 18 s each on 4 vCPUs (AMD EPYC).", "search for a reaction's path, with the learned potential OrbMol-v2 (13 atoms): 337 s on 16 vCPUs (AMD EPYC).", "ωB97X-D3(BJ) single points along a path, and a saddle search from its top, in PySCF (13 atoms): 1,403 s on 16 vCPUs (AMD EPYC).", "ωB97X-V single points along a path, in PySCF (13 atoms): 918 s on 32 vCPUs (AMD EPYC).", "ωB97X-D3(BJ) saddle search and vibrations, and single points in four functionals, in PySCF (13 atoms): 2,793 s on 16 vCPUs (Intel Xeon).", "ωB97X-D3(BJ) relaxation of a complex, its vibrations, and single points in four functionals, in PySCF, 3 runs (13 atoms): 844 to 1,174 s each on 16 vCPUs (AMD EPYC, Intel Xeon).", "CCSD(T) in a triple-zeta basis, and MP2 in that and a quadruple-zeta one, in PySCF (13 atoms): 4,648 s on 32 vCPUs (AMD EPYC).", "CCSD(T) in a triple-zeta basis, and MP2 in that and a quadruple-zeta one, in PySCF, 2 runs (9 atoms): 1,111 to 2,289 s each on 16 vCPUs (AMD EPYC).", "CCSD(T) in a triple-zeta basis, and MP2 in that and a quadruple-zeta one, in PySCF, 2 runs (4 atoms): 5 to 42 s each on 4 vCPUs (AMD EPYC)."]}